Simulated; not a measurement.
{"subject": "Segregation of W to the Σ11 (113)[1-10] symmetric tilt boundary of Ir (fcc)", "series": ["Guests at the Σ11 (113)[1-10] symmetric tilt boundary of Ir (fcc), in which the guest changes", "W at the grain boundaries of Ir (fcc), in which the boundary changes", "W at the Σ11 (113)[1-10] symmetric tilt boundary of fcc metals, in which the host changes"], "method": "Plane-wave PAW r²SCAN, at a cutoff of 570 eV, with no spin–orbit coupling, zero-point energy or entropy. The periodic cell has 154 sites and one guest for every 0.86 nm² of the boundary, 9.0 Å from its images. Its size is fixed, and its second boundary, whose atoms are held, is 12.9 Å away. The learned potential PET-MAD proposed forms at the boundary from 19 starts. r²SCAN relaxed 4 of those forms, mostly the likeliest to be lowest. The perfect crystal, in a cell of 108 sites, was searched likewise. The starts had the guest both on sites and in holes, and an atom that it replaces goes to the perfect crystal. A guest beside a vacancy wasn't tried, and a large one may lie lower there. Relaxations ran to 0.015 eV/Å, looser than the program's default, on 4 k-points with a Gaussian smearing of 0.25 eV. Each energy is a single point on 28 k-points, at a smearing of 0.15 eV, with a search for lower electronic states, extrapolated to no smearing. In those the program solves a few k-points and interpolates to the rest, which isn't its default, and the search's trials take a coarser mesh. The other cells' meshes are about as dense. The other methods are such single points on r²SCAN's lowest structures, scaled to their own volume of Ir: PBEsol (330 eV, lengths × 0.9959) and RPBE (330 eV, lengths × 1.011). Neighbours are an element's atoms up to 1.25 times as far as its nearest. A segregation energy is a form's energy less that of the guest's lowest form in the perfect crystal, so a negative one means that the boundary binds it. Whether the guest would dissolve or precipitate isn't tested.", "known_errors": "In our tests on 14 cases in metals, twice the area moved the lowest segregation energy by 0.04 eV on average (6% of the mean size, and at most 0.20 eV), and the change in the work of separation by 0.05 eV on average (5% of the mean size, and at most 0.39 eV). Harder searches on other potentials found a form over 0.05 eV lower, in the bulk or at the boundary, in none of 40 random cases, and on the faces in 1 of 40.", "lab_check": "This sort missed its lab check, of segregation energies in metals. Differences between guests' enthalpies in one metal were off by 0.43 eV, or 139% of their measured size. The median of three of our higher-energy boundaries stood for a polycrystal. Ours is the lowest site's energy at 0 K, while a measurement is made hot, and averages over many sites.", "clean_boundary": {"method": "r²SCAN", "crystal": "fcc", "sigma": 11, "disorientation_deg": 50.48, "energy_J_m2": 0.605, "excess_volume_A": 0.13, "work_of_separation_J_m2": 5.66, "roomiest_hole_radius_A": 2.08, "roomiest_hole_radius_in_the_bulk_A": 1.92, "repeat_in_coincidence_cells": 1, "found_by": "A search of 2,755 trials on interatomic potentials, ranked by the learned PET-MAD, varied the grains' slide, the boundary's number of atoms and its repeat, at the crystal's composition. r²SCAN relaxed the lowest candidates, and this is the lowest of those that ended soundly, or the simplest that ties with it."}, "in_the_perfect_crystal": [{"form": "in place of Ir", "r²SCAN": {"site_without_the_guest": {"neighbours": "12 Ir at a mean 2.72 Å", "Voronoi_volume_A3": 14.2}, "guest_to_neighbours_A": {"Ir": [2.7, 2.7, 2.7, 2.7, 2.7, 2.7, 2.7, 2.7, 2.7, 2.7, 2.7, 2.7]}, "guest_Voronoi_volume_A3": 14.0, "largest_move_of_the_host_A": 0.03, "guest_Bader_charge_e": 1.37}}], "at_the_boundary": [{"form": "in place of Ir, 2.3 Å from the plane", "such_places_per_nm2": 16.32, "r²SCAN": {"site_without_the_guest": {"neighbours": "12 Ir at a mean 2.72 Å", "Voronoi_volume_A3": 14.3}, "guest_to_neighbours_A": {"Ir": [2.64, 2.64, 2.65, 2.7, 2.71, 2.71, 2.72, 2.74, 2.74, 2.75, 2.75, 2.75]}, "guest_Voronoi_volume_A3": 14.0, "largest_move_of_the_host_A": 0.04, "guest_Bader_charge_e": 1.37, "segregation_energy_eV": -0.05}}, {"form": "in place of Ir, 1.3 Å from the plane", "such_places_per_nm2": 16.32, "r²SCAN": {"site_without_the_guest": {"neighbours": "11 Ir at a mean 2.70 Å", "Voronoi_volume_A3": 14.6}, "guest_to_neighbours_A": {"Ir": [2.55, 2.65, 2.65, 2.66, 2.66, 2.66, 2.71, 2.71, 2.77, 2.77, 2.79]}, "guest_Voronoi_volume_A3": 14.4, "largest_move_of_the_host_A": 0.04, "guest_Bader_charge_e": 1.37, "segregation_energy_eV": 0.06}}, {"form": "in place of Ir, 3.6 Å from the plane (the tightest site)", "such_places_per_nm2": 16.32, "r²SCAN": {"site_without_the_guest": {"neighbours": "12 Ir at a mean 2.71 Å", "Voronoi_volume_A3": 14.1}, "guest_to_neighbours_A": {"Ir": [2.67, 2.67, 2.7, 2.7, 2.7, 2.7, 2.7, 2.71, 2.71, 2.72, 2.72, 2.72]}, "guest_Voronoi_volume_A3": 13.9, "largest_move_of_the_host_A": 0.03, "guest_Bader_charge_e": 1.36, "segregation_energy_eV": 0.06}}, {"form": "in place of Ir, on the plane (the roomiest site)", "such_places_per_nm2": 8.16, "r²SCAN": {"site_without_the_guest": {"neighbours": "12 Ir at a mean 2.75 Å", "Voronoi_volume_A3": 15.0}, "guest_to_neighbours_A": {"Ir": [2.71, 2.71, 2.72, 2.72, 2.73, 2.73, 2.74, 2.74, 2.74, 2.74, 2.79, 2.79]}, "guest_Voronoi_volume_A3": 14.8, "largest_move_of_the_host_A": 0.03, "guest_Bader_charge_e": 1.34, "segregation_energy_eV": 0.09}}], "lowest_form": {"segregation_energy_eV": {"r²SCAN": -0.05, "PBEsol": -0.06, "RPBE": -0.05}, "agreement": "In PBEsol the boundary binds the guest. In r²SCAN and RPBE the value is within 0.05 eV of zero. They span 0.01 eV, or 17% of the largest."}, "cohesion": {"method": "The cell is parted at the weakest cut that was found for the clean boundary (others may be as weak) by 13 Å of vacuum, with a dipole correction, and relaxed. The change in the work of separation is the guest's energy on the faces less that in its lowest form at the boundary (Rice and Wang's measure), so a positive one strengthens it and a negative one embrittles it. This is ideal brittle parting, with no plasticity, and it matters only as far as the guest gathers there. r²SCAN relaxed 2 of the potential's forms on the faces.", "lab_check": "This sort passed its lab check, of the sign of a guest's effect on cohesion in metals. Most of those measurements are loose, and the size of the change is unchecked.", "with_the_guest_in_its_lowest_form_on_or_just_under_either_face": {"form": "in place of Ir, 2.1 Å beneath the outermost plane of a face", "r²SCAN": {"site_without_the_guest": {"neighbours": "12 Ir at a mean 2.70 Å", "Voronoi_volume_A3": 13.9}, "guest_to_neighbours_A": {"Ir": [2.57, 2.57, 2.68, 2.7, 2.7, 2.7, 2.7, 2.72, 2.72, 2.72, 2.72, 2.79]}, "guest_Voronoi_volume_A3": 13.8, "largest_move_of_the_host_A": 0.05, "guest_Bader_charge_e": 1.39, "change_in_work_function_eV": -0.06, "segregation_energy_eV": -0.01}, "change_in_work_of_separation_eV_per_guest": {"r²SCAN": 0.04, "PBEsol": 0.04, "RPBE": 0.03}, "at_this_coverage": {"r²SCAN": {"J_m2": 0.01, "percent_of_the_clean_work": 0.1}}, "agreement": "In r²SCAN, PBEsol and RPBE the value is within 0.05 eV of zero."}, "with_the_guest_left_where_that_cut_finds_it": "the same form"}, "structure": {"about": "The lowest form at the boundary, relaxed in r²SCAN, in Å, from the guest outwards. The boundary is normal to z.", "cell": [[9.516, -4.509, 0.0], [0.0, 9.017, 0.0], [0.0, 0.0, 25.764]], "atoms": "W 0.00 0.00 0.00; Ir -1.35 -2.03 1.02; Ir 1.35 -2.03 1.02; Ir 0.00 2.44 1.02; Ir -2.70 0.00 -0.02; Ir 2.71 0.00 -0.03; Ir -1.34 0.44 2.31; Ir 1.35 0.44 2.31; Ir -1.35 2.04 -1.24; Ir 1.36 2.04 -1.24; Ir 0.00 -2.45 -1.23; Ir -1.35 -0.40 -2.36; Ir 1.35 -0.40 -2.36; Ir -2.72 2.47 1.03; Ir 2.72 2.47 1.03; Ir -2.71 -2.46 -1.23; Ir 2.72 -2.46 -1.23; Ir 0.00 1.65 -3.55; Ir -1.36 -2.04 3.61; Ir 1.37 -2.04 3.61; Ir 0.00 2.47 3.61; Ir 0.00 0.00 4.66; Ir 0.00 -4.04 2.34; Ir -4.07 -2.04 1.03; Ir 4.08 -2.04 1.03; Ir 1.35 -4.51 -0.02; Ir -1.35 4.51 -0.02; Ir -4.07 0.44 2.32; Ir 4.08 0.43 2.32; Ir -4.08 2.05 -1.23; Ir -4.07 -0.40 -2.37; Ir 0.00 4.09 -2.38; Ir 4.08 2.05 -1.23; Ir 4.08 -0.40 -2.37; Ir -1.36 -2.86 -3.55; Ir 1.36 -2.86 -3.55; Ir -2.72 1.64 -3.54; Ir 2.72 1.64 -3.54; Ir 0.00 -0.81 -4.69; Ir -2.72 2.46 3.61; Ir 2.73 2.46 3.61; Ir -2.73 -0.01 4.68; Ir 2.73 -0.01 4.68; Ir 2.74 -4.10 2.33; Ir -2.72 4.12 -2.38; Ir -2.73 -0.82 -4.72; Ir 2.73 -0.82 -4.72; Ir -4.07 -2.05 3.61; Ir 4.08 -2.05 3.61; Ir 4.05 -4.51 -0.02; Ir -4.05 4.51 -0.02; Ir -2.73 4.91 2.33; Ir 2.73 -4.89 -2.38; Ir 4.08 -2.86 -3.54; Ir -1.36 3.69 -4.70; Ir 1.36 3.69 -4.70; Ir -1.36 1.23 -5.87; Ir 1.36 1.23 -5.87; Ir -1.36 2.05 5.88; Ir 1.36 2.05 5.88; Ir 0.00 -2.46 5.88; Ir -1.36 4.51 4.66; Ir 1.36 -4.51 4.66; Ir 0.00 -3.28 -5.86; Ir -2.71 -2.46 5.88; Ir 2.72 -2.46 5.88; Ir -1.36 -0.41 7.02; Ir 1.36 -0.41 7.01; Ir -4.07 3.69 -4.70; Ir -1.36 -1.22 -7.00; Ir 1.36 -1.22 -7.01; Ir -4.08 1.23 -5.87; Ir 2.72 -3.28 -5.87; Ir 4.08 1.23 -5.87; Ir -4.08 2.05 5.88; Ir 4.08 2.05 5.88; Ir -4.08 4.51 4.67; Ir 4.08 -4.51 4.67; Ir 0.00 3.29 -7.00; Ir -4.08 -0.41 7.02; Ir 0.00 4.10 7.02; Ir 4.08 -0.41 7.02; Ir -4.08 6.15 -3.54; Ir 4.08 -5.33 -4.70; Ir -4.08 -1.22 -7.01; Ir 4.08 -1.22 -7.01; Ir -2.72 3.29 -7.01; Ir 0.00 0.83 -8.22; Ir 0.00 1.64 8.19; Ir -2.72 4.10 7.02; Ir -2.72 5.74 -5.87; Ir -2.71 0.83 -8.22; Ir 2.72 0.83 -8.22; Ir -1.36 -2.87 8.19; Ir -2.72 1.64 8.19; Ir 1.36 -2.87 8.19; Ir 2.72 1.64 8.19; Ir 2.72 -4.92 7.02; Ir -1.35 -3.68 -8.22; Ir 1.36 -3.68 -8.22; Ir 0.00 -0.82 9.34; Ir 0.00 -1.64 -9.27; Ir 2.72 -5.73 -7.01; Ir 4.08 -2.87 8.19; Ir -2.71 -0.82 9.34; Ir 2.72 -0.82 9.34; Ir -1.36 2.87 -9.27; Ir -2.72 -1.64 -9.27; Ir 1.36 2.87 -9.27; Ir 2.72 -1.64 -9.27; Ir 4.08 -3.68 -8.22; Ir -1.36 3.69 9.34; Ir 1.36 3.69 9.34; Ir -4.08 2.87 -9.27; Ir -4.07 5.33 -8.22; Ir -1.36 0.39 -10.56; Ir 1.36 0.39 -10.56; Ir -1.35 1.23 10.51; Ir 1.36 1.23 10.51; Ir -4.08 3.69 9.34; Ir 0.00 -3.28 10.51; Ir -4.08 6.15 8.19; Ir -4.08 0.39 -10.56; Ir 4.08 0.39 -10.56; Ir -4.07 1.23 10.51; Ir 0.00 -4.12 -10.56; Ir 4.08 1.23 10.51; Ir 2.72 -3.28 10.51; Ir 4.08 -5.33 9.34; Ir 2.72 -4.12 -10.56; Ir -1.36 -1.23 11.65; Ir 1.36 -1.23 11.65; Ir 4.08 -6.15 -9.27; Ir -2.72 4.90 -10.56; Ir 0.00 -1.64 -11.85; Ir 0.00 3.28 11.65; Ir -1.36 2.87 -11.85; Ir -2.72 -1.64 -11.85; Ir 1.36 2.87 -11.85; Ir 2.72 -1.64 -11.85; Ir -2.71 5.73 10.51; Ir -4.08 -1.22 11.64; Ir 4.08 -1.22 11.64; Ir -2.72 3.28 11.65; Ir -4.08 2.87 -11.85; Ir 0.00 0.83 12.86; Ir -2.71 0.83 12.86; Ir 2.72 0.83 12.86; Ir 2.72 -5.73 11.65; Ir -1.36 -3.68 12.86; Ir 1.36 -3.68 12.86; Ir 4.08 -6.15 -11.85; Ir 4.08 -3.68 12.86; Ir -4.07 5.34 12.86"}, "run_times": ["relaxations with the learned potential PET-MAD, which propose the guest's sites, 3 runs (108 to 154 atoms): 79 to 410 s each on 16 vCPUs (AMD EPYC).", "r²SCAN relaxation, 4 runs (108 to 109 atoms): 135 to 548 s each on 8 vCPUs (AMD EPYC).", "r²SCAN single point, with a search for lower electronic states, in the DFT code (108 atoms): 302 s on 16 vCPUs (AMD EPYC).", "r²SCAN single point, with a search for lower electronic states, in the DFT code, 2 runs (108 to 154 atoms): 51 to 69 s each on one H100.", "PBEsol stresses of the perfect crystal, for its lattice, in the DFT code (1 atoms): 5 s on 16 vCPUs (AMD EPYC).", "PBEsol single point, with a search for lower electronic states, in the DFT code, 2 runs (108 atoms): 139 to 269 s each on 8 vCPUs (AMD EPYC).", "RPBE stresses of the perfect crystal, for its lattice, in the DFT code (1 atoms): 5 s on 16 vCPUs (AMD EPYC).", "RPBE single point, with a search for lower electronic states, in the DFT code, 2 runs (108 atoms): 145 to 273 s each on 8 vCPUs (AMD EPYC).", "r²SCAN relaxation, 2 runs (154 atoms): 15 to 19 s each on one H100.", "r²SCAN relaxation, 5 runs (154 atoms): 14 to 16 s each on one H200.", "r²SCAN relaxation, 3 runs (154 atoms): 170 to 718 s each on 16 vCPUs (AMD EPYC).", "r²SCAN single point, with a search for lower electronic states, in the DFT code, 6 runs (154 atoms): 67 to 114 s each on one H200.", "PBEsol single point, with a search for lower electronic states, in the DFT code, 3 runs (154 atoms): 25 to 40 s each on one H200.", "PBEsol single point, with a search for lower electronic states, in the DFT code (154 atoms): 652 s on 16 vCPUs (AMD EPYC).", "RPBE single point, with a search for lower electronic states, in the DFT code, 2 runs (154 atoms): 24 to 35 s each on one H200.", "RPBE single point, with a search for lower electronic states, in the DFT code (154 atoms): 777 s on 16 vCPUs (AMD EPYC).", "RPBE single point, with a search for lower electronic states, in the DFT code (154 atoms): 43 s on one H100."]}